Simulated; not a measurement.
{"series": "On surfaces of ZrF₄, a metal atom takes 2 NH₃", "what_changes": "the face or the site", "about": "These values are gathered from the members' own records, and the series may have further members that aren't given here. A pair of members is compared in the methods that have both. The methods disagree on it if two put it in opposite orders, each by more than any stated margin, and it's otherwise too close to tell if one is within that margin. Signs are counted likewise. A percentage is null where the mean size is within the margin. Agreement between methods doesn't show that they're right.", "quantities": [{"quantity": "the energy to take up the last ligand, in eV", "methods_and_checks": ["A model of a step in thermal atomic layer etching. Materials and reagents are varied systematically, so this pair needn't be a known or workable etch. Each value is the energy of its equation's right side less the left, so a large positive one is a very unfavourable step. What isn't in square brackets is a gas. Each gas is the one written molecule, though some would condense or form dimers, as those of Al and Ga do strongly. Plane-wave PAW DFT, with no zero-point terms. Learned potentials proposed the structures, r²SCAN+rVV10 converged them, and any other method is a single point on those. RPBE has no dispersion term, so can put a state that dispersion binds, as it does a large adsorbed molecule, far too high. This sort of step hasn't been checked against measurements on surfaces. With two or more ligands on the atom, one search alone can miss a far lower form. "], "members": [{"member": "amorphous ZrF₄", "note": "[Zr with 1 NH₃] + NH₃ → [Zr with 2 NH₃]. Its own record lists a doubt.", "r²SCAN+rVV10": -1.39, "HSE06-D3(BJ)": -1.29, "rev-vdW-DF2": -1.22, "RPBE": -0.63, "ωB97M-V": -1.38}, {"member": "β-ZrF₄(-111)", "note": "[Zr with 1 NH₃] + NH₃ → [Zr with 2 NH₃].", "r²SCAN+rVV10": -1.01, "HSE06-D3(BJ)": -0.91, "rev-vdW-DF2": -0.85, "RPBE": -0.26, "ωB97M-V": -0.97}, {"member": "β-ZrF₄(100)", "note": "[Zr with 1 NH₃] + NH₃ → [Zr with 2 NH₃].", "r²SCAN+rVV10": -1.19, "HSE06-D3(BJ)": -1.04, "rev-vdW-DF2": -1.01, "RPBE": -0.32, "ωB97M-V": -1.13}, {"member": "β-ZrF₄(100) with one added ZrF₄ unit", "note": "[Zr with 1 NH₃] + NH₃ → [Zr with 2 NH₃]. It starts from a rebuilt surface, 0.06 eV below the prepared one in r²SCAN+rVV10, in which the Zr atom has 6 F as neighbours. HSE06-D3(BJ), rev-vdW-DF2 and above all RPBE put the prepared surface below the rebuilt one, which shifts their values wherever only one side is rebuilt. With 1 NH₃, 1 of the surface's own F has gone to a new site, and that state's energy includes this, on which the methods can differ much. With 2 NH₃, 1 of the surface's own F has gone to a new site, and that state's energy includes this, on which the methods can differ much.", "r²SCAN+rVV10": -1.53, "HSE06-D3(BJ)": -1.42, "rev-vdW-DF2": -1.37, "RPBE": -0.81, "ωB97M-V": -1.53}], "agreement": {"margin": 0.03, "all methods but RPBE": {"on_each_member's_sign": {"agree": 4, "disagree": 0}, "on_each_pair's_order": {"agree": 6, "disagree": 0}}, "all methods": {"on_each_member's_sign": {"agree": 4, "disagree": 0}, "on_each_pair's_order": {"agree": 6, "disagree": 0}}, "HSE06-D3(BJ) against r²SCAN+rVV10": {"on_each_member's_sign": {"agree": 4, "disagree": 0}, "on_each_pair's_order": {"agree": 6, "disagree": 0}, "mean_difference": 0.115, "mean_absolute_difference_as_percent_of_the_mean_size": 9.0, "mean_absolute_difference_in_changes_between_members_as_percent_of_their_mean_size": 9.1}, "rev-vdW-DF2 against r²SCAN+rVV10": {"on_each_member's_sign": {"agree": 4, "disagree": 0}, "on_each_pair's_order": {"agree": 6, "disagree": 0}, "mean_difference": 0.167, "mean_absolute_difference_as_percent_of_the_mean_size": 13.1, "mean_absolute_difference_in_changes_between_members_as_percent_of_their_mean_size": 4.0}, "ωB97M-V against r²SCAN+rVV10": {"on_each_member's_sign": {"agree": 4, "disagree": 0}, "on_each_pair's_order": {"agree": 6, "disagree": 0}, "mean_difference": 0.0275, "mean_absolute_difference_as_percent_of_the_mean_size": 2.1, "mean_absolute_difference_in_changes_between_members_as_percent_of_their_mean_size": 11.9}, "RPBE against r²SCAN+rVV10": {"on_each_member's_sign": {"agree": 4, "disagree": 0}, "on_each_pair's_order": {"agree": 6, "disagree": 0}, "mean_difference": 0.775, "mean_absolute_difference_as_percent_of_the_mean_size": 60.5, "mean_absolute_difference_in_changes_between_members_as_percent_of_their_mean_size": 26.1}}}, {"quantity": "the energy for the atom to leave with its ligands, in eV", "methods_and_checks": ["A model of a step in thermal atomic layer etching. Materials and reagents are varied systematically, so this pair needn't be a known or workable etch. Each value is the energy of its equation's right side less the left, so a large positive one is a very unfavourable step. What isn't in square brackets is a gas. Each gas is the one written molecule, though some would condense or form dimers, as those of Al and Ga do strongly. Plane-wave PAW DFT, with no zero-point terms. Learned potentials proposed the structures, r²SCAN+rVV10 converged them, and any other method is a single point on those. RPBE has no dispersion term, so can put a state that dispersion binds, as it does a large adsorbed molecule, far too high. This sort of step hasn't been checked against measurements on surfaces. With two or more ligands on the atom, one search alone can miss a far lower form. "], "members": [{"member": "amorphous ZrF₄", "note": "[Zr with 2 NH₃] → [vacancy] + ZrF₄(NH₃)₂. Its own record lists a doubt.", "r²SCAN+rVV10": 3.95, "HSE06-D3(BJ)": 3.8, "rev-vdW-DF2": 3.26, "ωB97M-V": 3.9}, {"member": "β-ZrF₄(-111)", "note": "[Zr with 2 NH₃] → [vacancy] + ZrF₄(NH₃)₂.", "r²SCAN+rVV10": 3.1, "HSE06-D3(BJ)": 2.71, "rev-vdW-DF2": 2.29, "RPBE": 0.24, "ωB97M-V": 3.03}, {"member": "β-ZrF₄(100)", "note": "[Zr with 2 NH₃] → [vacancy] + ZrF₄(NH₃)₂.", "r²SCAN+rVV10": 4.32, "HSE06-D3(BJ)": 3.87, "rev-vdW-DF2": 3.3, "RPBE": 0.6, "ωB97M-V": 4.31}, {"member": "β-ZrF₄(100) with one added ZrF₄ unit", "note": "[Zr with 2 NH₃] → [vacancy] + ZrF₄(NH₃)₂. It starts from a rebuilt surface, 0.06 eV below the prepared one in r²SCAN+rVV10, in which the Zr atom has 6 F as neighbours. HSE06-D3(BJ), rev-vdW-DF2 and above all RPBE put the prepared surface below the rebuilt one, which shifts their values wherever only one side is rebuilt. With 2 NH₃, 1 of the surface's own F has gone to a new site, and that state's energy includes this, on which the methods can differ much.", "r²SCAN+rVV10": 3.27, "HSE06-D3(BJ)": 2.8, "rev-vdW-DF2": 2.41, "RPBE": 0.12, "ωB97M-V": 3.23}]}, {"quantity": "the energy of the whole removal from this site, in eV", "methods_and_checks": ["A model of a step in thermal atomic layer etching. Materials and reagents are varied systematically, so this pair needn't be a known or workable etch. Each value is the energy of its equation's right side less the left, so a large positive one is a very unfavourable step. What isn't in square brackets is a gas. Each gas is the one written molecule, though some would condense or form dimers, as those of Al and Ga do strongly. Plane-wave PAW DFT, with no zero-point terms. Learned potentials proposed the structures, r²SCAN+rVV10 converged them, and any other method is a single point on those. RPBE has no dispersion term, so can put a state that dispersion binds, as it does a large adsorbed molecule, far too high. This sort of step hasn't been checked against measurements on surfaces. With two or more ligands on the atom, one search alone can miss a far lower form. "], "members": [{"member": "amorphous ZrF₄", "note": "[surface] + 2 NH₃ → [vacancy] + ZrF₄(NH₃)₂. Its own record lists a doubt.", "r²SCAN+rVV10": 1.06, "ωB97M-V": 1.07}, {"member": "β-ZrF₄(-111)", "note": "[surface] + 2 NH₃ → [vacancy] + ZrF₄(NH₃)₂.", "r²SCAN+rVV10": 0.83, "HSE06-D3(BJ)": 0.63, "rev-vdW-DF2": 0.35, "RPBE": -0.62, "ωB97M-V": 0.84}, {"member": "β-ZrF₄(100)", "note": "[surface] + 2 NH₃ → [vacancy] + ZrF₄(NH₃)₂.", "r²SCAN+rVV10": 1.53, "HSE06-D3(BJ)": 1.31, "rev-vdW-DF2": 0.89, "RPBE": -0.49, "ωB97M-V": 1.59}, {"member": "β-ZrF₄(100) with one added ZrF₄ unit", "note": "[surface] + 2 NH₃ → [vacancy] + ZrF₄(NH₃)₂. It starts from a rebuilt surface, 0.06 eV below the prepared one in r²SCAN+rVV10, in which the Zr atom has 6 F as neighbours. HSE06-D3(BJ), rev-vdW-DF2 and above all RPBE put the prepared surface below the rebuilt one, which shifts their values wherever only one side is rebuilt.", "r²SCAN+rVV10": 0.18, "ωB97M-V": 0.21}]}]}